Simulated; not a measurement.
{"property": "energy of slip along a plane", "host": "ZnTe", "host_structure": "zinc-blende", "slip": "slip by 1/2[1 -1 0] on (1 1 1), in the shuffle set", "condition": "+3% of normal strain", "series": ["The slip by 1/2[1 -1 0] on (1 1 1), in the shuffle set in zinc-blende ZnTe, by normal strain"], "definition": "It's the generalised stacking-fault energy: the excess over the perfect crystal, for each unit of area, as the crystal above a plane slips on that below. Its highest value is the unstable fault energy, and isn't a dislocation's Peierls barrier. On the straight path the atoms and the cell relax only along the normal. Its second half mirrors its first. On the free path they also relax sideways, at right angles to the vector. No atom relaxes along the vector, and the plane keeps its smallest cell, so a lower route may exist. The strain lies along the normal, with the plane's lattice held. Every functional's energy is at r²SCAN's constant normal stress, and counts the work done against that, which is most of the strain's effect, so their agreement on it says little.", "method": "r²SCAN, with plane waves and PAW, in a leaning periodic cell of 12 atoms with no vacuum, and one slip plane in its 22 Å. The learned potential PET-MAD mapped 165 shifts, up to 1.5 Å to either side of the straight path, in the unstrained neutral crystal. Its lowest route gave the free path's starts. The plane waves faded out smoothly about a cutoff of 360 eV, with Gaussian smearing of 0.05 eV, and energies are taken to zero width. It was relaxed on 6×6×1 (generalised) k-points, and its energy is on 11×11×1 (generalised). The DFT code's search for lower electronic states ran on each final structure, and included magnetic ones. HSE06, PBEsol and LDA repeated the highest points as single points on r²SCAN's structures, at 300, 300 and 300 eV. The structures were scaled by 0.992 for PBEsol and 0.981 for LDA, which brings the pure host to that functional's own volume. HSE06 took the coarser mesh, and its energies add r²SCAN's change from that to the finer one. There is no spin–orbit coupling, and no vibration or temperature. Neighbours are listed out to 3.23 Å, or to 1.22 times the nearest one's distance if that is more.", "known_errors": "The energy of slip hasn't been checked against measurements. Cells half as long again moved six curves' tops by 0.3% on average. A search on a wider grid, with about four times the points, found no lower unbroken path for any of 20 curves drawn at random. The effect of strain or of carriers hasn't been checked against measurements.", "geometry_r2SCAN": {"vector_in_the_printed_cells_ang": [2.162, -3.744, 0.0], "its_length_ang": 4.324, "gap_between_the_atomic_planes_ang": 2.698}, "straight_path": {"highest_energy_mJ_per_m2": {"r2SCAN": 735, "HSE06": 716, "PBEsol": 705, "LDA": 762}, "agreement": "The methods agree on the sign. They span 57, or 8% of their mean size.", "its_share_of_the_vector": 0.5, "steepest_slope_r2SCAN_GPa": 5.73, "curve_r2SCAN": {"share_of_the_vector": [0.062, 0.125, 0.188, 0.25, 0.312, 0.375, 0.438, 0.5], "energy_mJ_per_m2": [18.4, 73.6, 165, 291, 441, 589, 697, 735], "restoring_stress_GPa": [1.36, 2.72, 4.05, 5.2, 5.73, 5.0, 2.81, 0.0], "expansion_along_the_normal_ang": [0.0, 0.0, 0.0, 0.0, 0.03, 0.09, 0.17, 0.22], "gap_on_the_mesh_eV": [2.15, 2.11, 2.05, 1.92, 1.66, 1.34, 1.07, 0.95], "shortest_distance_across_the_plane_ang": ["Zn–Te 2.71", "Zn–Te 2.73", "Zn–Te 2.77", "Zn–Te 2.84", "Zn–Te 2.95", "Zn–Te 3.13", "Zn–Te 3.35", "Zn–Te 3.55"]}, "at_the_highest_point_r2SCAN": {"on_the_coarser_mesh_mJ_per_m2": 737, "nearest_inequivalent_atoms": [{"element": "Zn", "height_ang": -5.06, "neighbours_ang": "3 Te at 2.659, 1 Te at 2.740", "bader_charge_e": 0.6}, {"element": "Te", "height_ang": -2.32, "neighbours_ang": "3 Zn at 2.656, 1 Zn at 2.740", "bader_charge_e": -0.57}, {"element": "Zn", "height_ang": -1.41, "neighbours_ang": "3 Te at 2.656", "bader_charge_e": 0.67}, {"element": "Te", "height_ang": 1.41, "neighbours_ang": "3 Zn at 2.683", "bader_charge_e": -0.7}, {"element": "Zn", "height_ang": 2.39, "neighbours_ang": "3 Te at 2.683, 1 Te at 2.726", "bader_charge_e": 0.61}, {"element": "Te", "height_ang": 5.12, "neighbours_ang": "3 Zn at 2.657, 1 Zn at 2.726", "bader_charge_e": -0.6}], "cell_ang": [[4.323, 0.0, 0.0], [2.162, 3.744, 0.0], [-1.081, 1.872, 22.035]], "atoms_ang": ["Te 2.162 3.744 1.260", "Zn 2.162 1.248 2.173", "Te 2.162 1.248 4.907", "Zn 4.323 2.496 5.825", "Te 4.323 2.496 8.565", "Zn 2.162 3.744 9.473", "Te 3.243 1.872 12.292", "Zn 1.081 3.120 13.276", "Te 1.081 3.120 16.002", "Zn 3.243 4.368 16.913", "Te 3.243 4.368 19.648", "Zn 3.243 1.872 20.562"]}}, "free_path": {"highest_energy_mJ_per_m2": {"r2SCAN": 688, "HSE06": 677, "PBEsol": 656, "LDA": 703}, "agreement": "The methods agree on the sign. They span 47, or 7% of their mean size.", "its_share_of_the_vector": 0.5, "curve_r2SCAN": {"share_of_the_vector": [0.062, 0.125, 0.188, 0.25, 0.312, 0.375, 0.438, 0.5, 0.562, 0.625, 0.688, 0.75, 0.812, 0.875, 0.938], "energy_mJ_per_m2": [18.4, 73.1, 163, 284, 424, 558, 654, 688, 654, 558, 424, 284, 163, 73.1, 18.4], "restoring_stress_GPa": [1.36, 2.69, 3.93, 4.93, 5.28, 4.49, 2.47, 0.0, -2.47, -4.49, -5.28, -4.93, -3.93, -2.69, -1.36], "expansion_along_the_normal_ang": [0.0, -0.01, -0.01, -0.01, 0.0, 0.02, 0.06, 0.07, 0.06, 0.02, 0.0, -0.01, -0.01, -0.01, 0.0], "move_to_the_side_ang": [0.0, -0.04, -0.12, -0.16, -0.29, -0.42, -0.54, -0.58, -0.54, -0.42, -0.29, -0.16, -0.12, -0.04, 0.0], "gap_on_the_mesh_eV": [2.15, 2.11, 2.05, 1.9, 1.6, 1.31, 1.09, 1.02, 1.09, 1.31, 1.6, 1.9, 2.05, 2.11, 2.15], "shortest_distance_across_the_plane_ang": ["Zn–Te 2.70", "Zn–Te 2.73", "Zn–Te 2.76", "Zn–Te 2.83", "Zn–Te 2.93", "Zn–Te 3.09", "Zn–Te 3.29", "Zn–Te 3.48", "Zn–Te 3.29", "Zn–Te 3.09", "Zn–Te 2.93", "Zn–Te 2.83", "Zn–Te 2.76", "Zn–Te 2.73", "Zn–Te 2.70"]}, "at_the_highest_point_r2SCAN": {"on_the_coarser_mesh_mJ_per_m2": 689, "nearest_inequivalent_atoms": [{"element": "Zn", "height_ang": -4.98, "neighbours_ang": "2 Te at 2.659, 1 Te at 2.664, 1 Te at 2.731", "bader_charge_e": 0.6}, {"element": "Te", "height_ang": -2.25, "neighbours_ang": "1 Zn at 2.622, 2 Zn at 2.674, 1 Zn at 2.731", "bader_charge_e": -0.57}, {"element": "Zn", "height_ang": -1.34, "neighbours_ang": "1 Te at 2.622, 2 Te at 2.674", "bader_charge_e": 0.67}, {"element": "Te", "height_ang": 1.34, "neighbours_ang": "1 Zn at 2.658, 2 Zn at 2.704", "bader_charge_e": -0.71}, {"element": "Zn", "height_ang": 2.34, "neighbours_ang": "1 Te at 2.658, 2 Te at 2.704, 1 Te at 2.717", "bader_charge_e": 0.61}, {"element": "Te", "height_ang": 5.06, "neighbours_ang": "3 Zn at 2.658, 1 Zn at 2.717", "bader_charge_e": -0.61}], "cell_ang": [[4.323, 0.0, 0.0], [2.162, 3.744, 0.0], [-1.58, 1.584, 21.889]], "atoms_ang": ["Te 2.169 3.748 1.328", "Zn 2.169 1.252 2.245", "Te 2.178 1.258 4.972", "Zn 4.343 2.507 5.893", "Te 4.258 2.459 8.622", "Zn 2.065 3.688 9.530", "Te 2.722 1.572 12.215", "Zn 0.532 2.803 13.214", "Te 0.580 2.831 15.931", "Zn 2.742 4.079 16.846", "Te 2.748 4.083 19.573", "Zn 2.748 1.587 20.491"]}}, "perfect_crystal_r2SCAN": {"space_group": "F-43m (216)", "unstrained_cell_to_which_the_indices_refer": {"a_ang": 6.114, "b_ang": 6.114, "c_ang": 6.114, "alpha": 90.0, "beta": 90.0, "gamma": 90.0}, "bulk_modulus_at_fixed_shape_and_sites_GPa": 50, "unstrained_gap_eV": 1.8, "stress_xx_yy_zz_GPa_tension_positive": [0.7, 0.7, 2.6], "atoms": [{"element": "Te", "neighbours_ang": "3 Zn at 2.667, 1 Zn at 2.698", "bader_charge_e": -0.62}, {"element": "Zn", "neighbours_ang": "3 Te at 2.667, 1 Te at 2.698", "bader_charge_e": 0.62}]}, "run_times": ["r²SCAN relaxation of the perfect crystal, in the DFT code (2 atoms): 9 s on 8 vCPUs (AMD EPYC).", "a search of paths of slip on the learned potential PET-MAD (8 atoms): 22 s on 16 vCPUs (AMD EPYC).", "r²SCAN single points of the perfect crystal, in the DFT code (12 atoms): 25 s on 8 vCPUs (AMD EPYC 9755).", "r²SCAN relaxations and single points along a slip, in the DFT code, 3 runs (12 atoms): 91 to 911 s each on 16 vCPUs (Intel Xeon, Intel Xeon 6975P-C).", "HSE06 single points on r²SCAN's structures, in the DFT code (12 atoms): 230 s on 16 vCPUs (AMD EPYC 9755).", "PBEsol search for the perfect crystal's volume, in the DFT code (2 atoms): 5 s on 8 vCPUs (AMD EPYC).", "PBEsol single points on r²SCAN's structures, in the DFT code (12 atoms): 62 s on 16 vCPUs (AMD EPYC).", "LDA search for the perfect crystal's volume, in the DFT code (2 atoms): 3 s on 8 vCPUs (AMD EPYC).", "LDA single points on r²SCAN's structures, in the DFT code (12 atoms): 66 s on 16 vCPUs (AMD EPYC 9755)."]}